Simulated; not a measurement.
{"reaction": "RuCp2 + Si(OH)(OSiH3)3 → RuCp(OH) + Si(OSiH3)3(cyclo[CHCHCHCHCH])", "site": "Si(OH)(OSiH3)3 stands for a lone silanol. The surface is silica.", "what": "Exchange. It breaks Ru–C and Si–O, and makes Ru–O and Si–C.", "abbreviations": {"Cp": "cyclopentadienyl, C5H5"}, "about": "In area-selective deposition, unwanted growth often starts at a few sites or flaws of the surface that should stay bare. This is one first reaction at such a site, of a precursor, a fragment of one, an inhibitor, a co-reactant or a by-product. The second reactant is a small molecule that stands for one site of a surface, and its other groups only cap the bonds that would go on into the solid. It's free in the gas, so it lacks the solid's stiffness, crowding and neighbouring sites, and a cap that bends round and binds can set a value or a trend. Each molecule is taken as a monomer, though some dimerise, as many of Al's do. The entropies and rates are those of two free molecules, so they don't give a chance of sticking to a surface. The reaction was listed by rule, so the same pair may react faster in another way, and its molecules may never have been made. A complex may be held by a cap, and needn't be the lowest. Formulas show which atoms were joined at the start, and no multiple bonds.", "method": {"program": "PySCF 2.15.1, in Gaussian basis sets with density fitting. Elements beyond Kr have scalar-relativistic core potentials, and lighter ones no relativity.", "search": "The learned potential OrbMol-v2 searched each molecule's shapes, conformers and spins. It sought the path from random guesses with the bonds half made, and by drawing the free molecules together, and followed each saddle down on both sides. Isomers of one complex are taken to interconvert freely.", "structures": "The lowest few forms of each molecule and the lowest path's saddles were relaxed in ωB97X-D3(BJ), in def2-TZVP with def2-SVP on C and H. So were that path's intermediates, and the reactants' complex and the deepest one where the potential binds them by over 34 kJ/mol, in one whole spin. That functional also gave the harmonic vibrations (by finite differences), the dipoles, the Mayer bond orders and the Hirshfeld charges, whose free atoms are spherical, spin-restricted Hartree–Fock ones.", "energies": "Single points on those structures in def2-TZVPD, with no counterpoise correction. ωB97M-V is the main method, and each molecule has the spin that is lowest in it. Open shells are unrestricted, and so is a singlet saddle, pair's complex or molecule with a partly filled d shell, where ωB97X-D3(BJ) finds that lower. Those states were tested for stability only in that functional, from which the others start. The d⁰ molecules of Cr, Ru and Os were tested too, unless a doubt says otherwise, but are taken as open shells only where all four functionals prefer that by 8 kJ/mol or more, since exact exchange favours it. Other singlet molecules are restricted and untested. r²SCAN has no exact exchange, and usually puts barriers too low. Spin–orbit coupling is left out, but for the levels of free O, OH and halogen atoms, which are from separate first-order PBE0 runs in our DFT code.", "thermal_terms": "Ideal gases at 1 bar, of rigid rotors with unscaled harmonic vibrations, each in one conformer. The entropy of modes under about 100 cm⁻¹ is damped by Grimme's formula. All the methods share these terms.", "rates": "Transition-state theory from the free reactants over each saddle, with Eckart's tunnelling. That is in series with their meeting, as hard spheres 5 Å across, and with the products' parting, by detailed balance with such a meeting (or for a single product, with its falling apart at kT/h). They're forward rates, in the limit of high pressure, with any complex in a steady state. An error of 10 kJ/mol changes one eightfold at 300 °C. The shared entropies' error can be tenfold too, and isn't in the spread."}, "known_errors": ["Against measurements on small molecules, ωB97M-V missed three of our five marks. Its reaction enthalpies are off by 7 kJ/mol on average (8%) in 27 cases with no transition metal, which passed, and by 20 (24%) in 14 with one, which missed. Its 16 rates of abstraction are off threefold on average, which passed. Its 12 other rates are off twentyfold, and their changes between like cases by 106%, which missed. The worst are its only two of transition metals: Ti(NMe2)4 with NH3 is ten million times too slow, for no known reason, and Fe(CO)4 with H2, which changes spin, 20,000 times too fast. Its 20 activation energies are off by 7 kJ/mol (42%), which missed. In that order CCSD(T), which lacks that Ti case, is off by 6%, 16%, elevenfold, eightfold and 21%. Four more cases have no calculated rate. Nearly all the rates are of silanes and germanes, and none is of Mo, W, Ru, Rh or Ir, nor of an exchange between centres, a silylation, an addition to an oxo or a transfer of O.", "In 47 random cases with a rate, most of them small, a separate search from other random starts gave one over ten times higher in 1 (2%), by 300,000 times, and over ten times lower in 2.", "DFT refines only the potential's lowest saddle for a stage, unless that fails. ", "No site's model was checked against a measurement on a surface. So a small difference between two sites may be chance."], "molecules": {"RuCp2": {"spin": "singlet", "reacting_bonds": ["Ru–C 2.17 Å, order 0.49; summed over that group's 5 donor atoms, 2.44"], "charges_e": ["Ru +0.30"], "dipole_D": 0.0, "symmetry_number": 10}, "Si(OH)(OSiH3)3": {"spin": "singlet", "reacting_bonds": ["Si–O 1.63 Å, order 1.34"], "charges_e": ["Si +0.61"], "dipole_D": 0.85, "symmetry_number": 1}, "RuCp(OH)": {"spin": "singlet", "reacting_bonds": ["Ru–O 1.87 Å, order 0.85"], "charges_e": ["Ru +0.35"], "dipole_D": 1.73, "symmetry_number": 1}, "Si(OSiH3)3(cyclo[CHCHCHCHCH])": {"spin": "singlet", "reacting_bonds": ["Si–C 1.87 Å, order 0.98"], "charges_e": ["Si +0.56"], "dipole_D": 0.71, "symmetry_number": 1}}, "reaction_enthalpy_at_298_K_kJ_mol": {"ωB97M-V": 352.2, "PW6B95-D3(BJ)": 353.1, "PBE0-D3(BJ)": 346.4, "r²SCAN-D4": 340.2, "range": "12.9 kJ/mol, 4% of their mean size", "signs": "agree"}, "of_which_zero_point_kJ_mol": -3.9, "reaction_entropy_at_298_K_J_mol_K": 24.4, "ωB97M-V_reaction_free_energy_at_1_bar_kJ_mol": {"100 °C": 343.0, "200 °C": 340.4, "300 °C": 337.7, "400 °C": 335.1}, "paths": [{"whole_spin": "singlet", "tries": 124, "path": "The lowest found. A lower one may exist.", "stages": [{"saddle_between": "the reactants' complex and an intermediate with both the old and the new bonds, by descents on the potential, whose saddle is like this one", "imaginary_mode_cm-1": "163i", "enthalpy_over_the_free_reactants_at_298_K_kJ_mol": {"ωB97M-V": 217.3, "PW6B95-D3(BJ)": 211.7, "PBE0-D3(BJ)": 211.8, "r²SCAN-D4": 201.9, "range": "15.4 kJ/mol, 7% of their mean size", "signs": "agree"}, "of_which_zero_point_kJ_mol": 4.6, "entropy_at_298_K_J_mol_K": -222.9, "parting": ["Ru–C 2.14 Å, order 0.48; summed over that group's 5 donor atoms, 1.45", "Si–O 1.70 Å, order 0.96"], "forming": ["Ru–O 2.16 Å, order 0.21", "Si–C 2.19 Å, order 0.53"], "charge_on_the_first_reactants_atoms_e": 0.22, "structure_Å": "Ru 0.00 0.00 0.00; C -1.28 1.59 -0.74; H -1.10 2.66 -0.60; C -0.77 0.79 -1.81; H -0.18 1.14 -2.66; C -1.24 -0.56 -1.60; H -1.03 -1.41 -2.25; C -2.00 -0.58 -0.38; H -2.49 -1.45 0.05; C -2.02 0.76 0.15; H -2.51 1.08 1.06; C 0.61 -1.43 1.84; H -0.17 -1.58 2.59; C 1.88 -0.87 2.08; H 2.21 -0.43 3.02; C 2.65 -0.88 0.88; H 3.73 -1.08 0.90; C 1.79 -1.51 -0.13; H 2.13 -1.82 -1.12; C 0.62 -1.99 0.50; H -0.09 -2.72 0.11; O 1.50 1.43 0.59; H 1.28 2.36 0.45; Si 3.18 1.19 0.46; O 3.76 0.67 -1.00; Si 3.28 0.88 -2.54; H 2.47 -0.27 -3.01; H 4.47 1.01 -3.42; H 2.44 2.11 -2.67; O 4.20 1.09 1.75; Si 5.20 2.26 2.33; H 6.12 2.76 1.28; H 6.02 1.63 3.40; H 4.45 3.40 2.92; O 3.39 2.88 0.22; Si 4.08 3.96 -0.78; H 4.97 3.30 -1.77; H 3.02 4.70 -1.53; H 4.87 4.95 0.00"}, {"saddle_between": "an intermediate with both the old and the new bonds and the products' complex, by descents in DFT", "imaginary_mode_cm-1": "36i", "enthalpy_over_the_free_reactants_at_298_K_kJ_mol": {"ωB97M-V": 261.0, "PW6B95-D3(BJ)": 268.9, "PBE0-D3(BJ)": 263.9, "r²SCAN-D4": 251.3, "range": "17.6 kJ/mol, 7% of their mean size", "signs": "agree"}, "of_which_zero_point_kJ_mol": 7.1, "entropy_at_298_K_J_mol_K": -233.6, "parting": ["Ru–C 2.27 Å, order 0.50; summed over that group's 5 donor atoms, 1.01", "Si–O 2.75 Å, order 0.09"], "forming": ["Ru–O 2.08 Å, order 0.54", "Si–C 1.86 Å, order 1.03"], "other_bonds_between_the_two": ["Ru–O 2.27 Å, order 0.18"], "charge_on_the_first_reactants_atoms_e": 0.31, "structure_Å": "Ru 0.00 0.00 0.00; C -0.13 -1.87 -1.11; H 0.60 -2.68 -1.08; C -1.27 -1.72 -0.23; H -1.57 -2.41 0.56; C -1.95 -0.52 -0.63; H -2.82 -0.09 -0.14; C -1.24 0.07 -1.72; H -1.53 0.98 -2.25; C -0.12 -0.79 -2.03; H 0.61 -0.64 -2.82; C 2.18 1.98 1.18; H 2.38 2.97 1.62; C 3.33 1.40 0.40; H 4.31 1.22 0.83; C 2.91 1.02 -0.83; H 3.52 0.52 -1.59; C 1.50 1.41 -1.01; H 1.05 1.56 -1.99; C 1.05 2.00 0.17; H 0.20 2.68 0.26; O -0.77 0.89 1.71; H -1.34 0.22 2.10; Si 1.85 0.74 2.52; O 0.92 1.19 3.76; Si -0.48 2.11 3.76; H -0.33 2.81 5.07; H -1.74 1.35 3.92; H -0.49 3.21 2.76; O 3.28 0.33 3.22; Si 3.69 0.09 4.79; H 5.08 -0.45 4.80; H 2.78 -0.90 5.42; H 3.66 1.36 5.55; O 1.41 -0.62 1.67; Si 2.12 -2.10 1.45; H 1.05 -3.12 1.37; H 2.92 -2.10 0.20; H 2.99 -2.41 2.61"}], "lowest_complexes_found": [{"what": "the reactants' complex", "enthalpy_over_the_free_reactants_at_298_K_kJ_mol": {"ωB97M-V": -43.5, "PW6B95-D3(BJ)": -44.4, "PBE0-D3(BJ)": -43.5, "r²SCAN-D4": -41.7, "range": "2.7 kJ/mol, 6% of their mean size", "signs": "agree"}, "entropy_at_298_K_J_mol_K": -183.5, "parting": ["Ru–C 2.16 Å, order 0.49; summed over that group's 5 donor atoms, 2.48", "Si–O 1.63 Å, order 1.31"], "forming": ["Ru–O 3.58 Å, order 0.00", "Si–C 3.73 Å, order 0.00"], "charge_on_the_first_reactants_atoms_e": 0.08}, {"what": "an intermediate with both the old and the new bonds", "enthalpy_over_the_free_reactants_at_298_K_kJ_mol": {"ωB97M-V": 197.1, "PW6B95-D3(BJ)": 195.9, "PBE0-D3(BJ)": 190.1, "r²SCAN-D4": 179.9, "range": "17.2 kJ/mol, 9% of their mean size", "signs": "agree"}, "entropy_at_298_K_J_mol_K": -231.2, "parting": ["Ru–C 2.16 Å, order 0.50; summed over that group's 5 donor atoms, 2.24", "Si–O 1.92 Å, order 0.68"], "forming": ["Ru–O 2.09 Å, order 0.43", "Si–C 1.89 Å, order 0.95"], "charge_on_the_first_reactants_atoms_e": 0.41}]}], "rates": {"°C": [100, 200, 300, 400], "log10_rate_constant_cm3_per_molecule_and_s": {"ωB97M-V": [-57.7, -47.4, -41.7, -38.0], "PW6B95-D3(BJ)": [-57.8, -48.0, -42.4, -38.6], "PBE0-D3(BJ)": [-56.9, -47.4, -42.0, -38.2], "r²SCAN-D4": [-56.0, -46.2, -40.8, -37.2], "range": [1.8, 1.8, 1.6, 1.4]}, "ωB97M-V_log10_chance_per_collision": [-48.0, -37.8, -32.2, -28.4], "ωB97M-V_limited_at_300_°C_by": "a saddle", "ωB97M-V_tunnelling_factor_at_the_highest_saddle": [1.0, 1.0, 1.0, 1.0]}, "doubts": ["Some of these results are doubtful; see the notes after them."], "notes_on_the_results": {"doubts": ["The highest saddle is also held by another of the model's groups (Ru–O 2.27 Å, order 0.18). Unless that is a neighbouring group of the site itself, a surface may not offer it, so the saddle may lie too low."]}, "run_times": ["search over shapes, conformers and spins, with the learned potential OrbMol-v2, 3 runs (13 to 21 atoms): 70 to 160 s each on 4 vCPUs (AMD EPYC).", "ωB97X-D3(BJ) relaxations and vibrations, and single points in four functionals, in PySCF, 2 runs (13 to 21 atoms): 701 to 1,878 s each on 8 vCPUs (AMD EPYC).", "ωB97X-D3(BJ) relaxations and vibrations, and single points in four functionals, in PySCF, 2 runs (18 to 26 atoms): 841 to 2,479 s each on 16 vCPUs (AMD EPYC).", "search over shapes, conformers and spins, with the learned potential OrbMol-v2 (26 atoms): 172 s on 16 vCPUs (AMD EPYC).", "search for a reaction's path, with the learned potential OrbMol-v2 (39 atoms): 2,943 s on 16 vCPUs (AMD EPYC).", "ωB97X-D3(BJ) saddle search and vibrations, and single points in four functionals, in PySCF, 2 runs (39 atoms): 14,834 to 24,210 s each on 32 vCPUs (AMD EPYC).", "ωB97X-D3(BJ) relaxation of a complex, its vibrations, and single points in four functionals, in PySCF, 2 runs (39 atoms): 13,493 to 18,020 s each on 32 vCPUs (AMD EPYC)."]}